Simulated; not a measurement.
{"formula": "Rb4BeO3", "space_group": "P-1", "property": "effective masses", "method": {"name": "r²SCAN without spin–orbit coupling or phonons, as the bare bands' conductivity masses, averaged over each edge's carriers at 300 K", "program": "The DFT code and BoltzTraP2 26.3.1", "known_error": "We have no test on bands as narrow as its holes', whose masses depend strongly on the functional, and whose real carriers often hop as small polarons, while in our tests the electrons' masses of 12 semiconductors were 8% off HSE06's."}, "notes": ["A carrier's mass is the harmonic mean over directions.", "The distance to the next band is the least at one k-point, among the states within 0.1 eV of the edge.", "The remaining notes are on the crystal's structure and ground state.", "The gap in r²SCAN is typically 20 to 30% too narrow, by our tests."], "structure": {"cell": {"a": 6.551, "b": 6.576, "c": 8.703, "alpha": 71.66, "beta": 78.11, "gamma": 66.19}, "sites": [["Rb", "2i", 0.1395, 0.2931, 0.1394], ["Rb", "2i", 0.2551, 0.9679, 0.605], ["Rb", "2i", 0.2767, 0.5556, 0.4032], ["Rb", "2i", 0.3027, 0.8029, 0.0029], ["Be", "2i", 0.3095, 0.3052, 0.7669], ["O", "2i", 0.0761, 0.2756, 0.7985], ["O", "2i", 0.328, 0.5217, 0.7971], ["O", "2i", 0.4742, 0.8789, 0.2987]], "relaxed_in": "r²SCAN", "starting_structure": "a guess, made by putting other elements into another crystal's structure, and relaxing or resizing it with learned potentials"}, "values": {"electron_mass_mₑ": 0.47, "electron_masses_by_direction_mₑ": {"at 8° from [110]": 0.43, "at 20° from [1−10]": 0.47, "at 20° from [1−11]": 0.51}, "electron_density_of_states_mass_mₑ": 0.46, "effective_density_of_conduction_states_at_300_K_per_cm3": 7.8e+18, "conduction_bottom_at": "Γ", "distance_to_the_next_conduction_band_eV": 1.85, "hole_mass_mₑ": 9.7, "hole_masses_by_direction_mₑ": {"at 4° from [1−10]": 4.8, "at 14° from [11−1]": 16, "at 14° from c": 27}, "hole_density_of_states_mass_mₑ": 9.1, "effective_density_of_valence_states_at_300_K_per_cm3": 6.9e+20, "valence_top_at": "Γ", "distance_to_the_next_valence_band_eV": 0.01}, "ground_state": {"method": "r²SCAN", "program": "dft", "energy_above_hull_meV_per_atom": 0, "magnetic_order": "none"}, "run_times": {"this_property": ["r²SCAN single point with band energies, 5 runs (16 atoms, 32 k-points): from 10 s (bands at 204 k-points) to 35 s (bands at 320 k-points) on 16 vCPUs, summing to 91 s.", "BoltzTraP2, band interpolation and Boltzmann transport (16 atoms, 7 bands, 500 irreducible k-points): 10 s on 4 vCPUs (AMD EPYC).", "Together these used 25 vCPU-minutes."]}}